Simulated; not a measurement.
{"subject": "Segregation of H to the Σ3 (111)[1-10] symmetric tilt boundary of Ir (fcc)", "series": ["Guests at the Σ3 (111)[1-10] symmetric tilt boundary of Ir (fcc), in which the guest changes", "H at the grain boundaries of Ir (fcc), in which the boundary changes", "H at the Σ3 (111)[1-10] symmetric tilt boundary of fcc metals, in which the host changes"], "method": "Plane-wave PAW r²SCAN, at a cutoff of 570 eV, with no spin–orbit coupling, zero-point energy or entropy. The periodic cell has 144 sites and one guest for every 0.77 nm² of the boundary, 9.4 Å from its images. Its size is fixed, and its second boundary, whose atoms are held, is 13.3 Å away. The learned potential PET-MAD proposed forms at the boundary from 33 starts. r²SCAN relaxed 7 of those forms, mostly the likeliest to be lowest. The perfect crystal, in a cell of 108 sites, was searched likewise. The starts had the guest both on sites and in holes, and an atom that it replaces goes to the perfect crystal. A guest beside a vacancy wasn't tried, and a large one may lie lower there. Relaxations ran to 0.015 eV/Å, looser than the program's default, on 6 k-points with a Gaussian smearing of 0.25 eV. Each energy is a single point on 30 k-points, at a smearing of 0.15 eV, with a search for lower electronic states, extrapolated to no smearing. In those the program solves a few k-points and interpolates to the rest, which isn't its default, and the search's trials take a coarser mesh. The other cells' meshes are about as dense. The other methods are such single points on r²SCAN's lowest structures, scaled to their own volume of Ir: PBEsol (480 eV, lengths × 0.9959) and RPBE (480 eV, lengths × 1.011). Neighbours are an element's atoms up to 1.25 times as far as its nearest. A segregation energy is a form's energy less that of the guest's lowest form in the perfect crystal, so a negative one means that the boundary binds it. Whether the guest would dissolve or precipitate isn't tested.", "known_errors": "In our tests on 14 cases in metals, twice the area moved the lowest segregation energy by 0.04 eV on average (6% of the mean size, and at most 0.20 eV), and the change in the work of separation by 0.05 eV on average (5% of the mean size, and at most 0.39 eV). Harder searches on other potentials found a form over 0.05 eV lower, in the bulk or at the boundary, in none of 40 random cases, and on the faces in 1 of 40.", "lab_check": "This sort missed its lab check, of segregation energies in metals. Differences between guests' enthalpies in one metal were off by 0.43 eV, or 139% of their measured size. The median of three of our higher-energy boundaries stood for a polycrystal. Ours is the lowest site's energy at 0 K, while a measurement is made hot, and averages over many sites.", "clean_boundary": {"method": "r²SCAN", "crystal": "fcc", "sigma": 3, "disorientation_deg": 60.0, "excess_volume_A": 0.0, "work_of_separation_J_m2": 4.87, "roomiest_hole_radius_A": 1.93, "roomiest_hole_radius_in_the_bulk_A": 1.92, "repeat_in_coincidence_cells": 1, "found_by": "A search of 3,887 trials on interatomic potentials, ranked by the learned PET-MAD, varied the grains' slide, the boundary's number of atoms and its repeat, at the crystal's composition. r²SCAN relaxed the lowest candidates, and this is the lowest of those that ended soundly, or the simplest that ties with it."}, "in_the_perfect_crystal": [{"form": "interstitial", "r²SCAN": {"nearest_site_of_the_clean_cell_A": 1.92, "guest_to_neighbours_A": {"Ir": [1.96, 1.96, 1.97, 1.97, 1.97, 1.97]}, "guest_Voronoi_volume_A3": 7.6, "largest_move_of_the_host_A": 0.05, "guest_Bader_charge_e": -0.02}}, {"form": "interstitial", "r²SCAN": {"nearest_site_of_the_clean_cell_A": 1.66, "guest_to_neighbours_A": {"Ir": [1.77, 1.77, 1.77, 1.77]}, "guest_Voronoi_volume_A3": 8.7, "largest_move_of_the_host_A": 0.1, "guest_Bader_charge_e": -0.19, "above_the_lowest_eV": 0.16}}], "at_the_boundary": [{"form": "interstitial, 1.1 Å from the plane", "such_places_per_nm2": 31.24, "r²SCAN": {"nearest_site_of_the_clean_cell_A": 1.92, "guest_to_neighbours_A": {"Ir": [1.96, 1.96, 1.97, 1.98, 1.98, 1.98]}, "guest_Voronoi_volume_A3": 7.7, "largest_move_of_the_host_A": 0.05, "guest_Bader_charge_e": -0.04, "segregation_energy_eV": -0.01}}, {"form": "interstitial, 3.3 Å from the plane", "such_places_per_nm2": 31.24, "r²SCAN": {"nearest_site_of_the_clean_cell_A": 1.91, "guest_to_neighbours_A": {"Ir": [1.95, 1.96, 1.96, 1.97, 1.97, 1.98]}, "guest_Voronoi_volume_A3": 7.6, "largest_move_of_the_host_A": 0.05, "guest_Bader_charge_e": -0.02, "segregation_energy_eV": 0.02}}, {"form": "interstitial, 1.6 Å from the plane", "such_places_per_nm2": 31.24, "r²SCAN": {"nearest_site_of_the_clean_cell_A": 1.65, "guest_to_neighbours_A": {"Ir": [1.76, 1.77, 1.77, 1.78]}, "guest_Voronoi_volume_A3": 8.7, "largest_move_of_the_host_A": 0.12, "guest_Bader_charge_e": -0.19, "segregation_energy_eV": 0.14}}, {"form": "interstitial, 0.6 Å from the plane", "such_places_per_nm2": 31.24, "r²SCAN": {"nearest_site_of_the_clean_cell_A": 1.64, "guest_to_neighbours_A": {"Ir": [1.76, 1.78, 1.78, 1.78]}, "guest_Voronoi_volume_A3": 8.6, "largest_move_of_the_host_A": 0.12, "guest_Bader_charge_e": -0.15, "segregation_energy_eV": 0.18}}, {"form": "interstitial, 2.8 Å from the plane", "such_places_per_nm2": 31.24, "r²SCAN": {"nearest_site_of_the_clean_cell_A": 1.66, "guest_to_neighbours_A": {"Ir": [1.76, 1.76, 1.77, 1.77]}, "guest_Voronoi_volume_A3": 8.7, "largest_move_of_the_host_A": 0.11, "guest_Bader_charge_e": -0.19, "segregation_energy_eV": 0.19}}, {"form": "in place of Ir, 3.5 Å from the plane", "such_places_per_nm2": 31.24, "r²SCAN": {"site_without_the_guest": {"neighbours": "12 Ir at a mean 2.72 Å", "Voronoi_volume_A3": 14.2}, "guest_off_that_site_A": 1.27, "guest_to_neighbours_A": {"Ir": [1.83, 1.84, 1.84]}, "guest_Voronoi_volume_A3": 12.4, "largest_move_of_the_host_A": 0.04, "guest_Bader_charge_e": -0.08, "segregation_energy_eV": 0.5}}], "lowest_form": {"segregation_energy_eV": {"r²SCAN": -0.01, "PBEsol": 0.0, "RPBE": 0.0}, "agreement": "In r²SCAN, PBEsol and RPBE the value is within 0.05 eV of zero."}, "cohesion": {"method": "The cell is parted at the weakest cut that was found for the clean boundary (others may be as weak) by 13 Å of vacuum, with a dipole correction, and relaxed. The change in the work of separation is the guest's energy on the faces less that in its lowest form at the boundary (Rice and Wang's measure), so a positive one strengthens it and a negative one embrittles it. This is ideal brittle parting, with no plasticity, and it matters only as far as the guest gathers there. r²SCAN relaxed 3 of the potential's forms on the faces.", "lab_check": "This sort passed its lab check, of the sign of a guest's effect on cohesion in metals. Most of those measurements are loose, and the size of the change is unchecked.", "with_the_guest_in_its_lowest_form_on_or_just_under_either_face": {"form": "added, 1.7 Å beyond the outermost plane of a face", "r²SCAN": {"guest_to_neighbours_A": {"Ir": [1.58]}, "largest_move_of_the_host_A": 0.09, "guest_Bader_charge_e": -0.06, "change_in_work_function_eV": -0.01, "segregation_energy_eV": -1.63}, "change_in_work_of_separation_eV_per_guest": {"r²SCAN": -1.62, "PBEsol": -1.44, "RPBE": -1.48}, "at_this_coverage": {"r²SCAN": {"J_m2": -0.34, "percent_of_the_clean_work": -6.9}}, "agreement": "The methods agree on the sign. In r²SCAN, PBEsol and RPBE it lowers the work of separation of the boundary. They span 0.18 eV, or 11% of the largest."}, "with_the_guest_left_where_that_cut_finds_it": {"form": "added, 1.0 Å beyond the outermost plane of a face", "r²SCAN": {"guest_to_neighbours_A": {"Ir": [1.89, 1.89, 1.9]}, "largest_move_of_the_host_A": 0.05, "guest_Bader_charge_e": -0.16, "change_in_work_function_eV": -0.04, "segregation_energy_eV": -1.52}, "change_in_work_of_separation_eV_per_guest": {"r²SCAN": -1.51, "PBEsol": -1.43, "RPBE": -1.38}, "at_this_coverage": {"r²SCAN": {"J_m2": -0.31, "percent_of_the_clean_work": -6.5}}, "agreement": "The methods agree on the sign. In r²SCAN, PBEsol and RPBE it lowers the work of this parting, which isn't the easiest. They span 0.13 eV, or 9% of the largest."}}, "structure": {"about": "The lowest form at the boundary, relaxed in r²SCAN, in Å, from the guest outwards. The boundary is normal to z.", "cell": [[8.156, -4.709, 0.0], [8.156, 4.709, 0.0], [0.0, 0.0, 26.646]], "atoms": "H 0.00 0.00 0.00; Ir -1.38 -0.81 1.13; Ir 0.01 1.60 1.13; Ir -1.38 0.80 -1.15; Ir 1.40 -0.81 1.13; Ir 0.01 -1.61 -1.15; Ir 1.40 0.80 -1.15; Ir -2.72 1.57 1.11; Ir 0.01 0.00 3.33; Ir -2.72 -1.58 -1.13; Ir 0.01 3.14 -1.13; Ir 0.01 -3.16 1.11; Ir 2.74 1.57 1.11; Ir 2.74 -1.58 -1.13; Ir -1.35 -0.79 -3.36; Ir 0.01 1.57 -3.36; Ir 1.37 -0.79 -3.36; Ir -2.71 0.00 3.32; Ir -1.35 2.35 3.32; Ir -4.07 0.78 -1.12; Ir -2.71 3.14 -1.12; Ir -4.07 -0.79 1.11; Ir -1.35 3.92 1.11; Ir -1.35 -2.36 3.32; Ir 1.37 2.35 3.32; Ir 1.37 -2.36 3.32; Ir 2.73 0.00 3.32; Ir 4.09 -0.79 1.11; Ir 4.09 0.78 -1.12; Ir -2.71 1.57 -3.37; Ir 0.01 -3.15 -3.37; Ir 2.73 1.57 -3.37; Ir -4.07 -0.79 -3.36; Ir -1.35 3.92 -3.36; Ir -2.71 -3.14 -3.36; Ir 4.09 -0.79 -3.36; Ir 0.01 -0.01 -5.57; Ir -5.43 1.56 1.11; Ir -4.07 2.35 3.32; Ir -4.07 -2.36 3.32; Ir -1.35 0.78 5.54; Ir -5.43 -1.57 -1.12; Ir 0.01 -1.58 5.54; Ir 1.37 0.78 5.54; Ir 5.45 1.56 1.11; Ir -2.71 -0.01 -5.57; Ir -1.35 2.35 -5.57; Ir -1.35 -2.36 -5.57; Ir 1.37 2.35 -5.57; Ir 1.37 -2.36 -5.57; Ir 2.73 -0.01 -5.57; Ir -5.43 0.00 3.32; Ir -2.71 -1.57 5.55; Ir 0.01 3.14 5.55; Ir 2.73 -1.57 5.55; Ir 5.45 0.00 3.32; Ir -5.43 1.56 -3.36; Ir -6.78 -0.79 1.11; Ir -6.78 0.78 -1.12; Ir -4.07 0.78 5.54; Ir -2.71 3.14 5.54; Ir -1.35 -3.93 5.54; Ir 4.09 0.78 5.54; Ir 6.81 0.78 -1.12; Ir -4.07 2.35 -5.57; Ir -4.07 -2.36 -5.57; Ir -6.79 -0.79 -3.36; Ir -5.43 -0.01 -5.57; Ir 5.45 -0.01 -5.57; Ir -5.43 -1.57 5.54; Ir -1.35 -0.79 7.77; Ir 0.01 1.57 7.77; Ir 1.37 -0.79 7.77; Ir -1.35 0.78 -7.79; Ir 0.01 -1.57 -7.79; Ir 1.37 0.78 -7.79; Ir -2.71 1.57 7.77; Ir 0.01 -3.14 7.77; Ir 2.73 1.57 7.77; Ir -2.71 -1.57 -7.79; Ir 0.01 3.13 -7.79; Ir 2.73 -1.57 -7.79; Ir -6.79 0.78 5.54; Ir -8.15 0.00 3.32; Ir -4.07 -0.79 7.77; Ir -1.35 3.92 7.77; Ir -2.71 -3.14 7.77; Ir 4.09 -0.79 7.77; Ir -4.07 0.78 -7.79; Ir -2.71 3.14 -7.79; Ir -1.35 -3.93 -7.79; Ir 4.09 0.78 -7.79; Ir -5.43 1.57 7.77; Ir -5.43 -1.57 -7.79; Ir -8.15 -0.01 -5.57; Ir 0.01 0.00 9.97; Ir -1.35 -0.79 -10.01; Ir 0.01 1.57 -10.01; Ir 1.37 -0.79 -10.01; Ir -2.71 0.00 9.97; Ir -1.35 2.35 9.97; Ir -1.35 -2.36 9.97; Ir 1.37 2.35 9.97; Ir 1.37 -2.36 9.97; Ir 2.72 0.00 9.97; Ir -6.79 -0.79 7.77; Ir -6.79 0.78 -7.79; Ir -2.71 1.57 -10.01; Ir 0.01 -3.14 -10.01; Ir 2.73 1.57 -10.01; Ir -4.07 -0.79 -10.01; Ir -1.35 3.92 -10.01; Ir -2.71 -3.14 -10.01; Ir 4.09 -0.79 -10.01; Ir -4.07 2.35 9.97; Ir -4.07 -2.36 9.97; Ir -5.43 0.00 9.97; Ir 5.44 0.00 9.97; Ir -5.43 1.57 -10.01; Ir -6.79 -0.79 -10.01; Ir 0.01 0.00 -12.22; Ir -1.35 0.78 12.20; Ir 0.01 -1.57 12.20; Ir 1.36 0.78 12.20; Ir -2.71 0.00 -12.22; Ir -1.35 2.35 -12.22; Ir -1.35 -2.36 -12.22; Ir 1.37 2.35 -12.22; Ir 1.37 -2.36 -12.22; Ir 2.73 0.00 -12.22; Ir -2.71 -1.57 12.20; Ir 0.01 3.14 12.20; Ir 2.72 -1.57 12.20; Ir -8.15 0.00 9.97; Ir -4.07 0.78 12.20; Ir -2.71 3.14 12.20; Ir -1.35 -3.93 12.20; Ir 4.08 0.78 12.20; Ir -4.07 2.35 -12.22; Ir -4.07 -2.36 -12.22; Ir -5.43 0.00 -12.22; Ir 5.44 0.00 -12.22; Ir -5.43 -1.57 12.20; Ir -6.79 0.78 12.20; Ir -8.15 0.00 -12.22"}, "run_times": ["relaxations with the learned potential PET-MAD, which propose the guest's sites, 3 runs (108 to 144 atoms): 157 to 229 s each on 16 vCPUs (AMD EPYC).", "r²SCAN relaxation, 4 runs (108 to 109 atoms): 135 to 342 s each on 8 vCPUs (AMD EPYC).", "r²SCAN single point, with a search for lower electronic states, in the DFT code, 8 runs (108 to 145 atoms): 302 to 2,182 s each on 16 vCPUs (AMD EPYC).", "r²SCAN single point, with a search for lower electronic states, in the DFT code, 2 runs (109 atoms): 42 to 46 s each on one H100.", "PBEsol stresses of the perfect crystal, for its lattice, in the DFT code (1 atoms): 5 s on 16 vCPUs (AMD EPYC).", "PBEsol single point, with a search for lower electronic states, in the DFT code, 7 runs (108 to 145 atoms): 21 to 51 s each on one H200.", "RPBE stresses of the perfect crystal, for its lattice, in the DFT code (1 atoms): 5 s on 16 vCPUs (AMD EPYC).", "RPBE single point, with a search for lower electronic states, in the DFT code (109 atoms): 26 s on one H100.", "RPBE single point, with a search for lower electronic states, in the DFT code, 6 runs (108 to 145 atoms): 22 to 56 s each on one H200.", "r²SCAN relaxation, 10 runs (144 to 145 atoms): 202 to 758 s each on 16 vCPUs (AMD EPYC, Intel Xeon).", "r²SCAN relaxation, 4 runs (144 to 145 atoms): 21 to 28 s each on one H200.", "r²SCAN single point, with a search for lower electronic states, in the DFT code, 3 runs (144 to 145 atoms): 113 to 117 s each on one H200."]}